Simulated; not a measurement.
{"material": "F-43m GaP(110) on Pmc2₁ InGaN₂(100) [wurtzite (11-20)]", "family": "junctions of semiconductors and insulators", "design": {"substrate": "InGaN2", "film": "GaP", "fit": 1}, "method": "One abrupt interface between two stoichiometric slabs in vacuum, at 0 K, with the film strained to the substrate. Indices are on the axes of each space group's standard setting. Each crystal was relaxed beforehand in r²SCAN+rVV10 in VASP. The learned potential PET-MAD ranked its faces and endings, and with D3 chose the arrangement, and but for magnetic metals and some other magnets set the film's thinning and inner displacements and each slab's far face, which DFT holds as they are. r²SCAN+rVV10 in our DFT code (PAW, 480 eV, dipole correction) relaxed up to 6 Å on each side of the interface, and the same atoms of each slab alone, for up to three pairs of endings. The values are those of the pair with the highest work of separation less the cost of its two cuts, which is the potential's less what the bare slabs gain in DFT. Band edges are those of the unstrained bulk crystals in HSE06, plus any spin–orbit shift from r²SCAN in VASP, lined up by the atoms' potentials in each slab's middle, and followed to the interface along any field there.", "check_against_measurements": {"summary": "The valence offsets were compared with published measurements on 103 pairs, whatever face was measured, and the conduction offsets on 40, many of them derived from measured gaps. They were 0.91 and 0.93 eV off (root mean square). Half of the valence offsets were within 0.38 eV, but 19 missed by over 1 eV, and the worst by 3.9 eV. Sorted afterwards, those with a face that is said to be made neutral by a partly filled plane, or with a warning of a field, did no better than predicting no change, and those with a gap of over 6 eV were about 1.2 eV off. The work and the dipole are unchecked. About a fifth of the library was added after this comparison: most of its magnets, ordered alloys and semimetals, every crystal of over 24 atoms, and those with Pr, Nd or a noble gas.", "properties": {"valence offset": {"bar": "missed, with a mean error in a change of 0.92 eV, against a bar of 0.35 and 1.76 for predicting no change", "least_change_taken_as_resolved": "0.95 eV"}, "conduction offset": {"bar": "missed, with a mean error in a change of 0.70 eV, against a bar of 0.35 and 1.42 for predicting no change", "least_change_taken_as_resolved": "0.95 eV"}}}, "known_limit": "Our DFT code often warns that a k-mesh, which is shifted off Γ, lacks the crystal's symmetry. For 107 bulk crystals with that warning, the HSE06 gaps were within 0.1 eV of VASP's. Its effect on the slabs is untested.", "warnings": ["Under this face, InGaN₂'s ordered cell has planes with unlike shares of In and Ga, where a random alloy's are alike. So its bare levels and the values belong to this ordering and ending, and needn't be the alloy's.", "InGaN₂ is a small ordered cell, which stands for a crystal whose mixed atoms are usually disordered. Its gap and band edges may differ from a random one's by a few tenths of an eV.", "Nothing tests how far the two crystals would react in time, or whether this interface could be grown. Other faces, endings or oxygen contents can give very different values."], "substrate": {"formula": "InGaN2", "space_group": "Pmc2_1", "lattice_lengths_A": [3.341, 5.848, 5.45], "face": "(100)", "cells_in_the_ending": 1, "outer_planes_before_relaxing": "In₂N₂, Ga₂N₂ at 1.7 Å", "on_the_relaxed_bare_face": "each element's outermost atom lies at a depth of 0.0 Å for N, 0.1 Å for In and 1.6 Å for Ga", "hse06_gap_eV": 1.59, "r2scan_rvv10_gap_without_spin_orbit_coupling_eV": 0.82, "spin_orbit_coupling_included": true, "bare_ionisation_energy_eV": 5.53, "bare_electron_affinity_eV": 3.94}, "film": {"formula": "GaP", "space_group": "F-43m", "lattice_lengths_A": [5.434, 5.434, 5.434], "face": "(110)", "cells_in_the_ending": 1, "outer_planes_before_relaxing": "GaP, GaP at 1.9 Å", "on_the_relaxed_bare_face": "each element's outermost atom lies at a depth of 0.0 Å for P and 0.6 Å for Ga", "note": "The lattice lengths are the unstrained crystal's, and the bare levels the strained film's.", "hse06_gap_eV": 2.21, "r2scan_rvv10_gap_without_spin_orbit_coupling_eV": 1.79, "spin_orbit_coupling_included": true, "bare_ionisation_energy_eV": 5.76, "bare_electron_affinity_eV": 3.55}, "fit": "3 cells of GaP(110) on 2 of InGaN₂(100), with [001] along [001], in 63.7 Å² and 172 atoms; the film is strained by +1.5% and +0.3% in the plane and −0.2% along its normal", "values": {"valence_offset_eV": 0.29, "conduction_offset_eV": 0.9, "work_of_separation_J_per_m2": 1.3, "shortest_distance_across_A": 1.73, "interface_dipole_eV": 0.52, "alignment": "staggered (type II), with the lower conduction edge in InGaN₂ and the higher valence edge in GaP"}, "standard_errors": {}, "definitions": {"valence_offset_eV": "The film's valence edge less the substrate's.", "conduction_offset_eV": "The film's conduction edge less the substrate's.", "work_of_separation_J_per_m2": "The energy to part the interface into two relaxed slabs, with the film still strained.", "shortest_distance_across_A": "The shortest distance between an atom of the substrate and one of the film.", "interface_dipole_eV": "How far joining raises the film's levels against the substrate's, from where a common vacuum level puts them."}, "search": ["the learned potential PET-MAD, with D3's dispersion, relaxed 32 placings of 2 pairs of endings, and has a work of separation of 1.27 J/m² for this one", "InGaN₂ ends, before relaxing and in one cell of its face, in In₂N₂, Ga₂N₂ at 1.7 Å", "GaP ends, before relaxing and in one cell of its face, in GaP, GaP at 1.9 Å", "InGaN₂'s indices are on its ordered cell's axes, and its (100) is the (11-20) face of its parent wurtzite"], "other_endings": ["in the same DFT with InGaN₂ ending in Ga₂N₂, In₂N₂ at 1.7 Å, which ranks 0.33 J/m² behind: valence offset +0.82 eV, conduction offset +1.44 eV, dipole −0.13 eV and work of separation 0.98 J/m², with a bare ionisation energy of 6.71 eV for InGaN₂ and P–N nearest across (its joined cell's furthest atom, of Ga, moved 0.45 Å; less sure, for a field in a slab)"], "bonding": "shortest distance across 1.73 Å (P–N, the film's atom first); contacts within 1.17 times their covalent radii and 0.7 Å of both atoms' shortest: P–N 1.6 per nm² at 1.73 Å, Ga–N 3.1 per nm² at 1.94–2.00 Å, Ga–In 1.6 per nm² at 2.45 Å, P–In 3.1 per nm² at 2.52–2.53 Å", "structure": {"cell_A": [[5.45, 0.0, 0.0], [0.0, 11.697, 0.0], [0.0, 0.0, 56.0]], "symbols": "Ga Ga N N In In N N Ga Ga N N In In N N Ga Ga N N In In N N Ga Ga N N In In N N Ga Ga N N In In N N Ga Ga N N In In N N Ga Ga N N In In N N Ga Ga N N In In N N Ga Ga N N In In N N Ga Ga N N In In N N Ga Ga N N In In N N Ga Ga N N In In N N Ga Ga N N In In N N Ga Ga N N In In N N Ga P Ga P Ga P Ga P Ga P Ga P Ga P Ga P Ga P Ga P Ga P Ga P Ga P Ga P Ga P Ga P Ga P Ga P Ga P Ga P Ga P Ga P Ga P Ga P Ga P Ga P Ga P Ga P Ga P Ga P", "substrate_atoms": 112, "positions_from_the_learned_potential_A": [[2.82, 3.64, 7.73], [0.09, 2.21, 7.73], [4.62, 3.78, 7.41], [1.89, 2.07, 7.41], [5.43, 4.88, 9.04], [2.7, 0.97, 9.04], [2.15, 4.76, 9.15], [4.87, 1.09, 9.15], [2.74, 3.85, 10.82], [0.01, 2.0, 10.82], [4.68, 3.78, 10.77], [1.96, 2.07, 10.77], [0.0, 4.84, 12.46], [2.73, 1.01, 12.46], [2.17, 4.77, 12.46], [4.9, 1.08, 12.46], [2.73, 3.86, 14.13], [0.01, 1.99, 14.13], [4.68, 3.76, 14.13], [1.95, 2.09, 14.13], [0.0, 4.84, 15.8], [2.73, 1.01, 15.8], [2.17, 4.77, 15.8], [4.9, 1.08, 15.8], [2.73, 3.86, 17.47], [0.01, 1.99, 17.47], [4.68, 3.76, 17.47], [1.95, 2.09, 17.47], [0.0, 4.84, 19.14], [2.73, 1.01, 19.14], [2.17, 4.77, 19.14], [4.9, 1.08, 19.14], [2.73, 3.86, 20.81], [0.01, 1.99, 20.81], [4.68, 3.76, 20.81], [1.95, 2.09, 20.81], [0.0, 4.84, 22.48], [2.73, 1.01, 22.48], [2.17, 4.77, 22.48], [4.9, 1.08, 22.48], [2.73, 3.86, 24.15], [0.01, 1.99, 24.15], [4.68, 3.76, 24.15], [1.95, 2.09, 24.15], [5.43, 4.88, 25.8], [2.67, 1.04, 25.9], [2.14, 4.81, 25.81], [4.87, 1.11, 25.87], [2.65, 3.92, 27.44], [5.42, 2.04, 27.51], [4.6, 3.81, 27.45], [1.9, 2.21, 27.6], [4.77, 4.74, 29.3], [2.71, 0.99, 29.22], [2.53, 4.94, 29.36], [4.82, 1.37, 29.25], [2.82, 9.48, 7.73], [0.09, 8.06, 7.73], [4.62, 9.63, 7.41], [1.89, 7.91, 7.41], [5.43, 10.72, 9.04], [2.7, 6.82, 9.04], [2.15, 10.61, 9.15], [4.87, 6.94, 9.15], [2.74, 9.7, 10.82], [0.01, 7.85, 10.82], [4.68, 9.63, 10.77], [1.96, 7.92, 10.77], [0.0, 10.69, 12.46], [2.73, 6.86, 12.46], [2.17, 10.62, 12.46], [4.9, 6.93, 12.46], [2.73, 9.71, 14.13], [0.01, 7.84, 14.13], [4.68, 9.61, 14.13], [1.95, 7.93, 14.13], [0.0, 10.69, 15.8], [2.73, 6.86, 15.8], [2.17, 10.62, 15.8], [4.9, 6.93, 15.8], [2.73, 9.71, 17.47], [0.01, 7.84, 17.47], [4.68, 9.61, 17.47], [1.95, 7.93, 17.47], [0.0, 10.69, 19.14], [2.73, 6.86, 19.14], [2.17, 10.62, 19.14], [4.9, 6.93, 19.14], [2.73, 9.71, 20.81], [0.01, 7.84, 20.81], [4.68, 9.61, 20.81], [1.95, 7.93, 20.81], [0.0, 10.69, 22.48], [2.73, 6.86, 22.48], [2.17, 10.62, 22.48], [4.9, 6.93, 22.48], [2.73, 9.71, 24.15], [0.01, 7.84, 24.15], [4.68, 9.61, 24.15], [1.95, 7.93, 24.15], [5.45, 10.71, 25.82], [2.73, 6.89, 25.83], [2.15, 10.66, 25.67], [4.9, 6.95, 25.85], [2.68, 9.77, 27.32], [0.02, 7.85, 27.53], [4.6, 9.58, 27.46], [1.95, 7.95, 27.51], [5.35, 10.76, 29.07], [2.83, 7.29, 29.31], [1.91, 10.93, 28.51], [4.94, 6.9, 29.25], [3.43, 0.57, 48.01], [4.55, 10.31, 48.59], [0.32, 10.32, 46.56], [1.67, 0.57, 46.48], [3.06, 0.57, 44.55], [4.42, 10.32, 44.59], [0.32, 10.32, 42.66], [1.67, 0.57, 42.66], [3.05, 0.57, 40.74], [4.4, 10.32, 40.74], [0.32, 10.32, 38.82], [1.67, 0.57, 38.82], [3.05, 0.57, 36.91], [4.4, 10.32, 36.91], [0.37, 10.32, 35.07], [1.66, 0.61, 35.05], [3.14, 0.63, 33.25], [4.4, 10.31, 33.24], [0.4, 10.32, 31.45], [1.71, 0.59, 31.49], [3.43, 4.47, 48.01], [4.55, 2.52, 48.59], [0.32, 2.52, 46.56], [1.67, 4.47, 46.48], [3.06, 4.47, 44.55], [4.42, 2.52, 44.59], [0.32, 2.52, 42.66], [1.67, 4.47, 42.66], [3.05, 4.47, 40.74], [4.4, 2.52, 40.74], [0.32, 2.52, 38.82], [1.67, 4.47, 38.82], [3.05, 4.47, 36.91], [4.4, 2.52, 36.91], [0.3, 2.56, 34.94], [1.68, 4.47, 34.92], [2.93, 4.45, 32.91], [4.4, 2.59, 32.93], [0.12, 2.14, 30.87], [1.56, 4.54, 30.72], [3.43, 8.37, 48.01], [4.55, 6.42, 48.59], [0.32, 6.42, 46.56], [1.67, 8.37, 46.48], [3.06, 8.37, 44.55], [4.42, 6.42, 44.59], [0.32, 6.42, 42.66], [1.67, 8.37, 42.66], [3.05, 8.37, 40.74], [4.4, 6.42, 40.74], [0.32, 6.42, 38.82], [1.67, 8.37, 38.82], [3.05, 8.37, 36.91], [4.4, 6.42, 36.91], [0.28, 6.38, 34.96], [1.64, 8.33, 35.04], [3.09, 8.35, 33.22], [4.35, 6.38, 32.99], [0.26, 6.74, 31.09], [1.8, 8.42, 31.32]], "relaxed_positions_A": [[2.82, 3.64, 7.73], [0.09, 2.21, 7.73], [4.62, 3.78, 7.41], [1.89, 2.07, 7.41], [5.43, 4.88, 9.04], [2.7, 0.97, 9.04], [2.15, 4.76, 9.15], [4.87, 1.09, 9.15], [2.74, 3.85, 10.82], [0.01, 2.0, 10.82], [4.68, 3.78, 10.77], [1.96, 2.07, 10.77], [0.0, 4.84, 12.46], [2.73, 1.01, 12.46], [2.17, 4.77, 12.46], [4.9, 1.08, 12.46], [2.73, 3.86, 14.13], [0.01, 1.99, 14.13], [4.68, 3.76, 14.13], [1.95, 2.09, 14.13], [0.0, 4.84, 15.8], [2.73, 1.01, 15.8], [2.17, 4.77, 15.8], [4.9, 1.08, 15.8], [2.73, 3.86, 17.47], [0.01, 1.99, 17.47], [4.68, 3.76, 17.47], [1.95, 2.09, 17.47], [0.0, 4.84, 19.14], [2.73, 1.01, 19.14], [2.17, 4.77, 19.14], [4.9, 1.08, 19.14], [2.73, 3.86, 20.81], [0.01, 1.99, 20.81], [4.68, 3.76, 20.81], [1.95, 2.09, 20.81], [0.0, 4.84, 22.48], [2.73, 1.01, 22.48], [2.17, 4.77, 22.48], [4.9, 1.08, 22.48], [2.73, 3.86, 24.15], [0.01, 1.99, 24.15], [4.68, 3.76, 24.15], [1.95, 2.09, 24.15], [5.44, 4.88, 25.81], [2.67, 1.04, 25.91], [2.15, 4.81, 25.81], [4.87, 1.11, 25.87], [2.67, 3.91, 27.44], [5.43, 2.06, 27.51], [4.62, 3.83, 27.46], [1.91, 2.21, 27.61], [4.76, 4.75, 29.32], [2.72, 0.98, 29.23], [2.54, 4.94, 29.38], [4.83, 1.39, 29.25], [2.82, 9.48, 7.73], [0.09, 8.06, 7.73], [4.62, 9.63, 7.41], [1.89, 7.91, 7.41], [5.43, 10.72, 9.04], [2.7, 6.82, 9.04], [2.15, 10.61, 9.15], [4.87, 6.94, 9.15], [2.74, 9.7, 10.82], [0.01, 7.85, 10.82], [4.68, 9.63, 10.77], [1.96, 7.92, 10.77], [0.0, 10.69, 12.46], [2.73, 6.86, 12.46], [2.17, 10.62, 12.46], [4.9, 6.93, 12.46], [2.73, 9.71, 14.13], [0.01, 7.84, 14.13], [4.68, 9.61, 14.13], [1.95, 7.93, 14.13], [0.0, 10.69, 15.8], [2.73, 6.86, 15.8], [2.17, 10.62, 15.8], [4.9, 6.93, 15.8], [2.73, 9.71, 17.47], [0.01, 7.84, 17.47], [4.68, 9.61, 17.47], [1.95, 7.93, 17.47], [0.0, 10.69, 19.14], [2.73, 6.86, 19.14], [2.17, 10.62, 19.14], [4.9, 6.93, 19.14], [2.73, 9.71, 20.81], [0.01, 7.84, 20.81], [4.68, 9.61, 20.81], [1.95, 7.93, 20.81], [0.0, 10.69, 22.48], [2.73, 6.86, 22.48], [2.17, 10.62, 22.48], [4.9, 6.93, 22.48], [2.73, 9.71, 24.15], [0.01, 7.84, 24.15], [4.68, 9.61, 24.15], [1.95, 7.93, 24.15], [5.44, 10.71, 25.82], [2.73, 6.89, 25.83], [2.14, 10.67, 25.65], [4.9, 6.95, 25.85], [2.67, 9.77, 27.31], [0.02, 7.85, 27.52], [4.59, 9.58, 27.44], [1.94, 7.95, 27.51], [5.33, 10.77, 29.06], [2.82, 7.29, 29.3], [1.9, 10.94, 28.49], [4.94, 6.91, 29.26], [3.42, 0.58, 48.04], [4.55, 10.33, 48.63], [0.32, 10.33, 46.59], [1.66, 0.59, 46.51], [3.05, 0.59, 44.59], [4.41, 10.33, 44.62], [0.31, 10.33, 42.69], [1.66, 0.59, 42.69], [3.04, 0.59, 40.78], [4.39, 10.33, 40.78], [0.31, 10.33, 38.86], [1.66, 0.59, 38.86], [3.04, 0.59, 36.94], [4.39, 10.33, 36.94], [0.36, 10.34, 35.09], [1.66, 0.62, 35.08], [3.13, 0.64, 33.26], [4.4, 10.32, 33.27], [0.35, 10.3, 31.43], [1.7, 0.56, 31.5], [3.42, 4.48, 48.04], [4.55, 2.53, 48.63], [0.32, 2.53, 46.59], [1.66, 4.48, 46.51], [3.05, 4.49, 44.59], [4.41, 2.54, 44.62], [0.31, 2.54, 42.69], [1.66, 4.49, 42.69], [3.04, 4.49, 40.78], [4.39, 2.54, 40.78], [0.31, 2.54, 38.86], [1.66, 4.49, 38.86], [3.04, 4.49, 36.94], [4.39, 2.54, 36.94], [0.29, 2.57, 34.96], [1.67, 4.49, 34.96], [2.92, 4.47, 32.94], [4.4, 2.61, 32.95], [0.13, 2.12, 30.88], [1.55, 4.54, 30.73], [3.42, 8.38, 48.04], [4.55, 6.43, 48.63], [0.32, 6.43, 46.59], [1.66, 8.38, 46.51], [3.05, 8.39, 44.59], [4.41, 6.44, 44.62], [0.31, 6.44, 42.69], [1.66, 8.39, 42.69], [3.04, 8.38, 40.78], [4.39, 6.44, 40.78], [0.31, 6.44, 38.86], [1.66, 8.39, 38.86], [3.04, 8.38, 36.94], [4.39, 6.44, 36.94], [0.28, 6.4, 34.98], [1.64, 8.35, 35.06], [3.09, 8.36, 33.23], [4.36, 6.39, 33.01], [0.27, 6.76, 31.09], [1.82, 8.44, 31.32]], "largest_force_eV_per_A": 0.029}, "run_times": ["structure search with the learned potential PET-MAD and D3 (172 atoms): 289 s on 16 vCPUs (Intel Xeon).", "r²SCAN+rVV10 potentials and edges of a bulk crystal in our DFT code, 2 runs (2 to 8 atoms): 3 to 4 s each on 16 vCPUs (AMD EPYC).", "HSE06 band edges of a bulk crystal in our DFT code, 2 runs (2 to 8 atoms): 8 to 22 s each on 16 vCPUs (AMD EPYC, Intel Xeon).", "r²SCAN+rVV10 relaxation of a slab in our DFT code, 5 runs (60 to 172 atoms): 35 to 851 s each on 16 vCPUs (AMD EPYC).", "r²SCAN+rVV10 single point of a slab in our DFT code, 5 runs (60 to 172 atoms): 28 to 279 s each on 16 vCPUs (AMD EPYC, Intel Xeon)."]}